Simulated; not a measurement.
{"formula": "Nb3Sb2S6", "space_group": "P6_3/mcm", "property": "orbital make-up of the electronic states", "method": {"name": "r²SCAN, with Löwdin's projections of the states", "program": "our DFT code", "known_error": "In our tests on 61 crystals, our DFT code and VASP agreed within 0.05 eV on a centre and 1 point on a share nine times in ten, but another choice of orbitals often changes a share by 10 to 60% of itself, and typically moves a centre by 0.1 eV, or by 0.3 for an early metal's d and 0.7 for a metal's p."}, "notes": ["Our DFT code projects the states on free atoms' orbitals, made orthogonal by Löwdin's method, and our own script averages over energy, so counts and shares are approximate.", "A shell's centre is the mean energy of the middle 80% of its filled states, over all its element's atoms, and its marks are the means around their 10% and 90% points. Its count includes its share of the bonds, so a formally empty shell has one too.", "Energies are from the Fermi level, and states are counted down to −17 eV. A shell may have gaps between its marks, so its centre is a mean and needn't be a level. Weight in a distant band can pull a mark far out, and the centre too.", "Densities of states are of both spins, and are converged to about 5%, except beside narrow peaks and in dips. Those at the Fermi level are averaged over about 0.1 eV, so beside a steep edge they take in its tail.", "The rest of the states lies in shells that aren't named, such as most elements' outer s, or in no orbital, as between the atoms. Most metals' empty p shells aren't projected on, so their neighbours' counts and shares take in part of that weight.", "These states are calculated without spin–orbit coupling, which would split Sb 5p."], "structure": {"cell": {"a": 5.748, "c": 17.086}, "sites": [["Nb", "6g", 0.3263, 0, 0.25], ["Sb", "4d", "1/3", "2/3", 0], ["S", "4e", 0, 0, 0.1566], ["S", "8h", "1/3", "2/3", 0.1598]], "relaxed_in": "r²SCAN", "starting_structure": "a guess, made by putting other elements into another crystal's structure, and relaxing or resizing it with learned potentials"}, "values": {"filled_shells": {"Nb 4d": {"electrons_per_atom": 4.2, "centre_eV": null, "lower_mark_eV": null, "upper_mark_eV": -0.3}, "Sb 5s": {"electrons_per_atom": 1.9, "centre_eV": -8.82, "lower_mark_eV": -10.8, "upper_mark_eV": -3.5}, "Sb 5p": {"electrons_per_atom": 2.8, "centre_eV": -2.81, "lower_mark_eV": null, "upper_mark_eV": -0.7}, "S 3p": {"electrons_per_atom": 4.4, "centre_eV": -3.63, "lower_mark_eV": -5.7, "upper_mark_eV": -1.8}}, "states_at_the_fermi_level_per_eV_per_atom": 0.38, "mean_states_per_eV_per_atom_in_ranges_from_the_fermi_level": {"−1.5 to 0 eV": 0.41, "−0.3 to 0 eV": 0.67, "0 to 0.3 eV": 0.25, "0 to 1.5 eV": 0.23}, "shares_at_the_fermi_level_percent": {"Nb 4d": 64, "S 3p": 16, "Sb 5p": 13, "Sb 5s": 2, "the rest": 4}, "states_at_the_fermi_level_per_eV_per_atom_of_its_element": {"Nb 4d": 0.91, "Sb 5s": 0.046, "Sb 5p": 0.28, "S 3p": 0.11}}, "ground_state": {"method": "r²SCAN", "program": "our DFT code", "energy_above_hull_meV_per_atom": 20, "magnetic_order": "none"}, "notes_on_the_results": {"notes": ["Part of Nb 4d lies far down, among the s bands, which pull its lower mark down to −9.1 eV, and can pull its centre too, which comes out at −2.99 eV, so neither is given as a value.", "Part of Sb 5p lies far down, among the s bands, which pull its lower mark down to −7.5 eV, so that isn't given as a value.", "Within 1.5 eV of the Fermi level the density of states, per eV and atom and averaged over about 0.1 eV, is highest (0.74) at −0.20 eV. It stays above half of that from −0.68 to +0.03 eV. Within 1.5 eV of the Fermi level it is lowest (0.044) at +0.50 eV."]}, "run_times": {"this_property": ["Our DFT code, r²SCAN single point with density of states (22 atoms, 147 k-points, 676-point k-mesh for the density of states): 50 s on 16 vCPUs (Intel Xeon)."]}}